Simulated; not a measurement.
{"series": "Thermal ALD from Cu(dmap)2 and Al(CH3)3 and then H2", "what_changes": "the film or its face", "about": "These values are gathered from the members' own records, and the series may have further members that aren't given here. A pair of members is compared in the methods that have both. The methods disagree on it if two put it in opposite orders, each by more than any stated margin, and it's otherwise too close to tell if one is within that margin. Signs are counted likewise. A percentage is null where the mean size is within the margin. Agreement between methods doesn't show that they're right.", "quantities": [{"quantity": "the lowest temperature at which one dose of the precursor by itself leaves a C atom a nm² in broken ligands, in K", "methods_and_checks": ["Our own mean-field simulations of thermal ALD on one face of the film, every 25 °C from 50 to 650 °C, with rate constants from plane-wave DFT: rev-vdW-DF2's structures and vibrations, and each functional's single points. Doses are 10 Pa of the precursor for 2 s and 100 Pa of each co-reactant for 10 s. optB88-vdW is close kin to rev-vdW-DF2, and RPBE has no dispersion, which can give a molecule a false barrier to landing. The model has only the film's own surface and buries free carbon only where a quantity says so, so it can miss the decomposition that ends a real window. It assumes that by-products never return, so that an uphill cycle can run, that a dose of Si or B limits itself, and that just one layer of a compound film can react in a cycle, and mixes freely. It also assumes that H and a co-reactant's own species don't crowd the precursor's, though in DFT's layers they do. Many windows rest on that, so a note gives rev-vdW-DF2's value with shared crowding where it differs. Each cycle has its own list of steps, whose choice can change a carbon-bearing precursor's growth hundreds of times, and decide whether there is any. A full layer can jam, since a step's products need their whole size in it, which can give a false lack of growth. Growth can be very sensitive to those sizes: making one residue 7% smaller cut one cycle's a hundredfold, and giving fragments that differ only in H their own sizes, in place of one, moved some onsets by over 200 K, in several functionals alike. Growth counts as the film's where it's near its composition, the precursor doesn't go on depositing with its residues, and no one foreign solid stays favoured, with over one atom a nm² of its foreign elements on the face, through all the doses (in unlimited growth, the precursor's) of the last cycle, or of most of the last ones where they swing. One usually is after some dose, so a real film may be impure. Growth doesn't count as self-limited where a longer dose of the precursor, or of a co-reactant with Al or Zn, was found to raise the deposit steeply, to several layers. All four functionals put every checked deposition from a halide, a carbonyl or RuO4 too far uphill, by about half of its enthalpy's mean size, so a lack of growth, or etching, may be false even where they agree. This model missed our pass mark against published processes (70% of each outcome right, and temperatures within 50 K, better than guessing their median and 75% in order). So did an earlier version, whose cases guided its changes. It ran at its own doses, on flat faces, and is fitted to no case, but wasn't built blind to any. Growth counted, self-limited or not, at any temperature that the paper tried, unless one foreign solid stayed favoured. The figures are rev-vdW-DF2's. Its new cases are too few for a pass. Of 6 processes that grew the metal, it grew it in 3, but all of those are just old cases with one more dose. In 6 that grew an oxide or a nitride, it grew no metal, but nothing else either. For 7 precursors, its temperatures of decomposition were a mean 219 K from the published ones (42% of the absolute temperature; +162 K with its sign), or 120 K (23%; +40 K) if their carbon can become graphite, against 85 K for guessing their median. Many of the published ones are only upper bounds, and one is disputed. On the old cases, which are no test of the changes, it grew the metal in 19 of the 24 that did (RPBE in 4, and rev-vdW-DF2 in 2 if every adsorbate crowds every other), and wrongly in 3 of the 11 that didn't. It was off by 78 K (16%; +58 K) in 18 lowest reported temperatures of growth, against 47 K for guessing, and by 267 K (50%; +255 K) in 8 of decomposition, or 126 K (24%; +37 K) with graphite, against 86 K. Temperatures outside 50 to 650 °C count as those ends, and without graphite 9 of the 15 precursors didn't decompose below 650 °C. Most of the processes that grew the metal burn the ligands of Ru, Rh or Ir, and none confirms the model's growth from a chloride, or of a silicide or an aluminide. The model also missed our pass mark on published processes for Co, Cu, Ni, Pt, W and four nitrides, with no silicide or aluminide among them. They were listed beforehand, but the model was then changed after runs on closely related cycles, and a few weren't calculated. In rev-vdW-DF2 it grew the metal in 13 of 15 that did (7 if every adsorbate crowds every other, and 4 in RPBE), though two of those were only a Cu precursor's own decomposition. The count stayed at 13 until more of nitrogen's steps were added, which made it 14, but that came after these results had been seen, so the gain is no test. It grew the metal in just 2 of 12 more that had been set aside as poorer tests. It grew a conducting nitride in 2 of 10 that did, and only from 450 °C. Of 28 that gave an oxide, another nitride or nothing, it wrongly grew the conductor in 11 (4 with that crowding), and nothing in 14. With O₂ or O₃ as the only co-reactant, all 12 processes of Co, Cu, Ni and W really gave oxides, but it gave the metal in 7. It was off by a mean 122 K (23% of the absolute temperature; +89 K with its sign) in 11 lowest reported temperatures of growth, most of all on the nitrides, against 79 K for guessing their median. In 11 temperatures of decomposition, many only bounds and none on Cu or Ni, it was off by 264 K (51%; +264 K), or 135 K (26%; +84 K) with graphite, against 66 K. Those figures count as 650 °C the 2 that didn't grow below that, and the 7 that didn't decompose (1 with graphite)."], "members": [{"member": "η₂-CuAl(001)", "note": "None up to 923 K in RPBE. With shared crowding, 573 K. Any metal from the precursor by itself grows at this compound face's rates, though it would soon cover the face, so such growth may be false. As the precursor lands, a ligand already lets go of much of its hold on the metal, so its binding includes that, and its first barriers aren't those of the whole molecule. Whether a search finds such a form is partly chance, and can make similar precursors' binding differ by over 2 eV. The precursor's carbon has no sink in the model's main runs, so any that stays shuts the face, and limits the growth by assumption. A lack of deposition by the precursor alone, or a window's upper end, is therefore no sign that it's stable. In the other limit, if its carbon can also become graphite with no barrier, which may be too easy, the precursor alone first goes on depositing at 175 °C in rev-vdW-DF2. Only bare C atoms and chains become graphite, so any other fragments can jam the face, and delay that by over 100 K. Near or below the simulated amounts of CH3* and O*, DFT's layers rebuild the face or react, so their saturation is unsure, and a real face may go on reacting.", "rev-vdW-DF2": 523.0, "r²SCAN+rVV10": 523.0, "optB88-vdW": 523.0}, {"member": "θ-CuAl₂(001)", "note": "Perhaps lower in RPBE. With shared crowding, 398 K. As the precursor lands, a ligand already lets go of much of its hold on the metal, so its binding includes that, and its first barriers aren't those of the whole molecule. Whether a search finds such a form is partly chance, and can make similar precursors' binding differ by over 2 eV. The precursor's carbon has no sink in the model's main runs, so any that stays shuts the face, and limits the growth by assumption. A lack of deposition by the precursor alone, or a window's upper end, is therefore no sign that it's stable. In the other limit, if its carbon can also become graphite with no barrier, which may be too easy, the precursor alone still stops up to 650 °C in rev-vdW-DF2. Other residues, or fragments that don't reach bare C, can still shut the face, so that is no sign of stability either. Near or below the simulated amounts of Cu*, dmap* and O*, DFT's layers rebuild the face or react, so their saturation is unsure, and a real face may go on reacting.", "rev-vdW-DF2": 423.0, "r²SCAN+rVV10": 423.0, "optB88-vdW": 448.0, "RPBE": 323.0}, {"member": "θ-CuAl₂(101)", "note": "None up to 923 K in RPBE. With shared crowding, none. As the precursor lands, a ligand already lets go of much of its hold on the metal, so its binding includes that, and its first barriers aren't those of the whole molecule. Whether a search finds such a form is partly chance, and can make similar precursors' binding differ by over 2 eV. The precursor's carbon has no sink in the model's main runs, so any that stays shuts the face, and limits the growth by assumption. A lack of deposition by the precursor alone, or a window's upper end, is therefore no sign that it's stable. In the other limit, if its carbon can also become graphite with no barrier, which may be too easy, the precursor alone still stops up to 650 °C in rev-vdW-DF2. Other residues, or fragments that don't reach bare C, can still shut the face, so that is no sign of stability either. Near or below the simulated amounts of Cu*, dmap* and O*, DFT's layers rebuild the face or react, so their saturation is unsure, and a real face may go on reacting.", "rev-vdW-DF2": 423.0, "r²SCAN+rVV10": 423.0, "optB88-vdW": 398.0}], "agreement": {"margin": 25.0, "all methods but RPBE": {"on_each_member's_sign": {"agree": 3, "disagree": 0}, "on_each_pair's_order": {"agree": 2, "disagree": 0, "too_close_to_tell": 1}}, "all methods": {"on_each_member's_sign": {"agree": 3, "disagree": 0}, "on_each_pair's_order": {"agree": 2, "disagree": 0, "too_close_to_tell": 1}}, "r²SCAN+rVV10 against rev-vdW-DF2": {"on_each_member's_sign": {"agree": 3, "disagree": 0}, "on_each_pair's_order": {"agree": 2, "disagree": 0, "too_close_to_tell": 1}, "mean_difference": 0.0, "mean_absolute_difference_as_percent_of_the_mean_size": 0.0, "mean_absolute_difference_in_changes_between_members_as_percent_of_their_mean_size": 0.0}, "optB88-vdW against rev-vdW-DF2": {"on_each_member's_sign": {"agree": 3, "disagree": 0}, "on_each_pair's_order": {"agree": 2, "disagree": 0, "too_close_to_tell": 1}, "mean_difference": 0.0, "mean_absolute_difference_as_percent_of_the_mean_size": 3.7, "mean_absolute_difference_in_changes_between_members_as_percent_of_their_mean_size": 50.0}}}, {"quantity": "the width of the film's window of self-limited growth up to 400 °C, in K (25 for each temperature in it)", "methods_and_checks": ["Our own mean-field simulations of thermal ALD on one face of the film, every 25 °C from 50 to 650 °C, with rate constants from plane-wave DFT: rev-vdW-DF2's structures and vibrations, and each functional's single points. Doses are 10 Pa of the precursor for 2 s and 100 Pa of each co-reactant for 10 s. optB88-vdW is close kin to rev-vdW-DF2, and RPBE has no dispersion, which can give a molecule a false barrier to landing. The model has only the film's own surface and buries free carbon only where a quantity says so, so it can miss the decomposition that ends a real window. It assumes that by-products never return, so that an uphill cycle can run, that a dose of Si or B limits itself, and that just one layer of a compound film can react in a cycle, and mixes freely. It also assumes that H and a co-reactant's own species don't crowd the precursor's, though in DFT's layers they do. Many windows rest on that, so a note gives rev-vdW-DF2's value with shared crowding where it differs. Each cycle has its own list of steps, whose choice can change a carbon-bearing precursor's growth hundreds of times, and decide whether there is any. A full layer can jam, since a step's products need their whole size in it, which can give a false lack of growth. Growth can be very sensitive to those sizes: making one residue 7% smaller cut one cycle's a hundredfold, and giving fragments that differ only in H their own sizes, in place of one, moved some onsets by over 200 K, in several functionals alike. Growth counts as the film's where it's near its composition, the precursor doesn't go on depositing with its residues, and no one foreign solid stays favoured, with over one atom a nm² of its foreign elements on the face, through all the doses (in unlimited growth, the precursor's) of the last cycle, or of most of the last ones where they swing. One usually is after some dose, so a real film may be impure. Growth doesn't count as self-limited where a longer dose of the precursor, or of a co-reactant with Al or Zn, was found to raise the deposit steeply, to several layers. All four functionals put every checked deposition from a halide, a carbonyl or RuO4 too far uphill, by about half of its enthalpy's mean size, so a lack of growth, or etching, may be false even where they agree. This model missed our pass mark against published processes (70% of each outcome right, and temperatures within 50 K, better than guessing their median and 75% in order). So did an earlier version, whose cases guided its changes. It ran at its own doses, on flat faces, and is fitted to no case, but wasn't built blind to any. Growth counted, self-limited or not, at any temperature that the paper tried, unless one foreign solid stayed favoured. The figures are rev-vdW-DF2's. Its new cases are too few for a pass. Of 6 processes that grew the metal, it grew it in 3, but all of those are just old cases with one more dose. In 6 that grew an oxide or a nitride, it grew no metal, but nothing else either. For 7 precursors, its temperatures of decomposition were a mean 219 K from the published ones (42% of the absolute temperature; +162 K with its sign), or 120 K (23%; +40 K) if their carbon can become graphite, against 85 K for guessing their median. Many of the published ones are only upper bounds, and one is disputed. On the old cases, which are no test of the changes, it grew the metal in 19 of the 24 that did (RPBE in 4, and rev-vdW-DF2 in 2 if every adsorbate crowds every other), and wrongly in 3 of the 11 that didn't. It was off by 78 K (16%; +58 K) in 18 lowest reported temperatures of growth, against 47 K for guessing, and by 267 K (50%; +255 K) in 8 of decomposition, or 126 K (24%; +37 K) with graphite, against 86 K. Temperatures outside 50 to 650 °C count as those ends, and without graphite 9 of the 15 precursors didn't decompose below 650 °C. Most of the processes that grew the metal burn the ligands of Ru, Rh or Ir, and none confirms the model's growth from a chloride, or of a silicide or an aluminide. The model also missed our pass mark on published processes for Co, Cu, Ni, Pt, W and four nitrides, with no silicide or aluminide among them. They were listed beforehand, but the model was then changed after runs on closely related cycles, and a few weren't calculated. In rev-vdW-DF2 it grew the metal in 13 of 15 that did (7 if every adsorbate crowds every other, and 4 in RPBE), though two of those were only a Cu precursor's own decomposition. The count stayed at 13 until more of nitrogen's steps were added, which made it 14, but that came after these results had been seen, so the gain is no test. It grew the metal in just 2 of 12 more that had been set aside as poorer tests. It grew a conducting nitride in 2 of 10 that did, and only from 450 °C. Of 28 that gave an oxide, another nitride or nothing, it wrongly grew the conductor in 11 (4 with that crowding), and nothing in 14. With O₂ or O₃ as the only co-reactant, all 12 processes of Co, Cu, Ni and W really gave oxides, but it gave the metal in 7. It was off by a mean 122 K (23% of the absolute temperature; +89 K with its sign) in 11 lowest reported temperatures of growth, most of all on the nitrides, against 79 K for guessing their median. In 11 temperatures of decomposition, many only bounds and none on Cu or Ni, it was off by 264 K (51%; +264 K), or 135 K (26%; +84 K) with graphite, against 66 K. Those figures count as 650 °C the 2 that didn't grow below that, and the 7 that didn't decompose (1 with graphite)."], "members": [{"member": "η₂-CuAl(001)", "note": "Any metal from the precursor by itself grows at this compound face's rates, though it would soon cover the face, so such growth may be false. As the precursor lands, a ligand already lets go of much of its hold on the metal, so its binding includes that, and its first barriers aren't those of the whole molecule. Whether a search finds such a form is partly chance, and can make similar precursors' binding differ by over 2 eV. The precursor's carbon has no sink in the model's main runs, so any that stays shuts the face, and limits the growth by assumption. A lack of deposition by the precursor alone, or a window's upper end, is therefore no sign that it's stable. In the other limit, if its carbon can also become graphite with no barrier, which may be too easy, the precursor alone first goes on depositing at 175 °C in rev-vdW-DF2. Only bare C atoms and chains become graphite, so any other fragments can jam the face, and delay that by over 100 K. At 125 °C in RPBE, where no growth is given, Cu starts to deposit within 200 more cycles, though perhaps not as the pure film. A functional was run so long at one temperature at most, so growth may start late at others too. In rev-vdW-DF2 at 375 to 400 °C a dose converts or removes nearly all of the main solid in the one layer within reach, so with a deeper reach it might go on. Near or below the simulated amounts of CH3* and O*, DFT's layers rebuild the face or react, so their saturation is unsure, and a real face may go on reacting.", "rev-vdW-DF2": 0.0, "r²SCAN+rVV10": 25.0, "optB88-vdW": 0.0, "RPBE": 0.0}, {"member": "θ-CuAl₂(001)", "note": "As the precursor lands, a ligand already lets go of much of its hold on the metal, so its binding includes that, and its first barriers aren't those of the whole molecule. Whether a search finds such a form is partly chance, and can make similar precursors' binding differ by over 2 eV. The precursor's carbon has no sink in the model's main runs, so any that stays shuts the face, and limits the growth by assumption. A lack of deposition by the precursor alone, or a window's upper end, is therefore no sign that it's stable. In the other limit, if its carbon can also become graphite with no barrier, which may be too easy, the precursor alone still stops up to 650 °C in rev-vdW-DF2. Other residues, or fragments that don't reach bare C, can still shut the face, so that is no sign of stability either. At 125 °C in optB88-vdW, where no growth is given, Cu starts to deposit within 200 more cycles, though perhaps not as the pure film. A functional was run so long at one temperature at most, so growth may start late at others too. At 275 °C in rev-vdW-DF2; 300 °C in r²SCAN+rVV10; 275 °C in optB88-vdW; 200 °C in RPBE the cycles don't settle, but swing, and their mean is given. Such swings need the model's uniform layer, and may not be real. In rev-vdW-DF2 at 275 to 300 °C a dose converts or removes nearly all of the main solid in the one layer within reach, so with a deeper reach it might go on. Near or below the simulated amounts of Cu*, dmap* and O*, DFT's layers rebuild the face or react, so their saturation is unsure, and a real face may go on reacting.", "rev-vdW-DF2": 0.0, "r²SCAN+rVV10": 0.0, "optB88-vdW": 0.0, "RPBE": 0.0}, {"member": "θ-CuAl₂(101)", "note": "As the precursor lands, a ligand already lets go of much of its hold on the metal, so its binding includes that, and its first barriers aren't those of the whole molecule. Whether a search finds such a form is partly chance, and can make similar precursors' binding differ by over 2 eV. The precursor's carbon has no sink in the model's main runs, so any that stays shuts the face, and limits the growth by assumption. A lack of deposition by the precursor alone, or a window's upper end, is therefore no sign that it's stable. In the other limit, if its carbon can also become graphite with no barrier, which may be too easy, the precursor alone still stops up to 650 °C in rev-vdW-DF2. Other residues, or fragments that don't reach bare C, can still shut the face, so that is no sign of stability either. In rev-vdW-DF2 at 300 to 325 °C a dose converts or removes nearly all of the main solid in the one layer within reach, so with a deeper reach it might go on. Near or below the simulated amounts of Cu*, dmap* and O*, DFT's layers rebuild the face or react, so their saturation is unsure, and a real face may go on reacting.", "rev-vdW-DF2": 0.0, "r²SCAN+rVV10": 0.0, "optB88-vdW": 0.0, "RPBE": 0.0}], "agreement": {"margin": 25.0, "all methods but RPBE": {"on_each_member's_sign": {"agree": 0, "disagree": 0, "too_close_to_tell": 3}, "on_each_pair's_order": {"agree": 0, "disagree": 0, "too_close_to_tell": 3}}, "all methods": {"on_each_member's_sign": {"agree": 0, "disagree": 0, "too_close_to_tell": 3}, "on_each_pair's_order": {"agree": 0, "disagree": 0, "too_close_to_tell": 3}}, "r²SCAN+rVV10 against rev-vdW-DF2": {"on_each_member's_sign": {"agree": 0, "disagree": 0, "too_close_to_tell": 3}, "on_each_pair's_order": {"agree": 0, "disagree": 0, "too_close_to_tell": 3}, "mean_difference": 8.33, "mean_absolute_difference_as_percent_of_the_mean_size": null, "mean_absolute_difference_in_changes_between_members_as_percent_of_their_mean_size": null}, "optB88-vdW against rev-vdW-DF2": {"on_each_member's_sign": {"agree": 0, "disagree": 0, "too_close_to_tell": 3}, "on_each_pair's_order": {"agree": 0, "disagree": 0, "too_close_to_tell": 3}, "mean_difference": 0.0, "mean_absolute_difference_as_percent_of_the_mean_size": null, "mean_absolute_difference_in_changes_between_members_as_percent_of_their_mean_size": null}, "RPBE against rev-vdW-DF2": {"on_each_member's_sign": {"agree": 0, "disagree": 0, "too_close_to_tell": 3}, "on_each_pair's_order": {"agree": 0, "disagree": 0, "too_close_to_tell": 3}, "mean_difference": 0.0, "mean_absolute_difference_as_percent_of_the_mean_size": null, "mean_absolute_difference_in_changes_between_members_as_percent_of_their_mean_size": null}}}]}